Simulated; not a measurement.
{"reaction": "SiHCl(CH3)2 + BH3 → SiH2ClCH3 + BH2CH3", "what": "Exchange of ligands in the gas: CH3 on Si changes places with H on the B of BH3.", "about": "One reaction of two uncharged molecules in the gas. The first is a precursor for atomic layer or chemical vapour deposition, a fragment of one or the product of its earlier exchanges, and the other a co-reactant, etchant, by-product or radical that it may meet. Such reactions run where doses overlap, and are only analogues of those on a surface. The reaction was listed by rule, so the same pair may react faster in another way, and its molecules may never have been made. Each is taken as a monomer, though some, such as BH3 and many of Al's, dimerise. Formulas show which atoms are joined, and no multiple bonds.", "method": {"program": "PySCF 2.15.1, in Gaussian basis sets with density fitting. Elements beyond Kr have scalar-relativistic core potentials, and lighter ones no relativity.", "search": "The learned potential OrbMol-v2 searched each molecule's shapes, conformers and spins. It sought the path from random guesses with the bonds half made, and by drawing the free molecules together, and followed each saddle down on both sides. Isomers of one complex are taken to interconvert freely.", "structures": "The lowest few forms of each molecule and the lowest path's saddles were relaxed in ωB97X-D3(BJ), in def2-TZVP with def2-SVP on C and H. So were that path's intermediates, and the reactants' complex and the deepest one where the potential binds them by over 34 kJ/mol, in one whole spin. That functional also gave the harmonic vibrations (by finite differences), the dipoles, the Mayer bond orders and the Hirshfeld charges, whose free atoms are spherical, spin-restricted Hartree–Fock ones.", "energies": "Single points on those structures in def2-TZVPD, with no counterpoise correction. ωB97M-V is the main method, and each molecule has the spin that is lowest in it. Open shells are unrestricted, and so is a singlet saddle, pair's complex or molecule with a partly filled d shell, where ωB97X-D3(BJ) finds that lower. Those states were tested for stability only in that functional, from which the others start. The d⁰ molecules of Cr, Ru and Os were tested too, unless a doubt says otherwise, but are taken as open shells only where all four functionals prefer that by 8 kJ/mol or more, since exact exchange favours it. Other singlet molecules are restricted and untested. r²SCAN has no exact exchange, and usually puts barriers too low. Spin–orbit coupling is left out, but for the levels of free O, OH and halogen atoms, which are from separate first-order PBE0 runs in our DFT code.", "CCSD(T)": "On restricted Hartree–Fock orbitals with a frozen core, in def2-TZVPP, plus MP2's change on going to def2-QZVPP. It isn't extrapolated to a complete basis. Transition metals' outer s and p shells, and the d shells of Ga to Br and In to I, are correlated in these valence bases with no counterpoise correction, which overbinds their saddles and complexes (by up to 26 kJ/mol, or 39%, in a few tests in MP2).", "thermal_terms": "Ideal gases at 1 bar, of rigid rotors with unscaled harmonic vibrations, each in one conformer. The entropy of modes under about 100 cm⁻¹ is damped by Grimme's formula. All the methods share these terms.", "rates": "Transition-state theory from the free reactants over each saddle, with Eckart's tunnelling. That is in series with their meeting, as hard spheres 5 Å across, and with the products' parting, by detailed balance with such a meeting (or for a single product, with its falling apart at kT/h). They're forward rates, in the limit of high pressure, with any complex in a steady state. An error of 10 kJ/mol changes one eightfold at 300 °C. The shared entropies' error can be tenfold too, and isn't in the spread."}, "known_errors": ["Against measurements on small molecules, ωB97M-V missed three of our five marks. Its reaction enthalpies are off by 7 kJ/mol on average (8%) in 27 cases with no transition metal, which passed, and by 20 (24%) in 14 with one, which missed. Its 16 rates of abstraction are off threefold on average, which passed. Its 12 other rates are off twentyfold, and their changes between like cases by 106%, which missed. The worst are its only two of transition metals: Ti(NMe2)4 with NH3 is ten million times too slow, for no known reason, and Fe(CO)4 with H2, which changes spin, 20,000 times too fast. Its 20 activation energies are off by 7 kJ/mol (42%), which missed. In that order CCSD(T), which lacks that Ti case, is off by 6%, 16%, elevenfold, eightfold and 21%. Four more cases have no calculated rate. Nearly all the rates are of silanes and germanes, and none is of Mo, W, Ru, Rh or Ir, nor of an exchange between centres, a silylation, an addition to an oxo or a transfer of O.", "In 47 random cases with a rate, most of them small, a separate search from other random starts gave one over ten times higher in 1 (2%), by 300,000 times, and over ten times lower in 2.", "DFT refines only the potential's lowest saddle for a stage, unless that fails. "], "molecules": {"SiHCl(CH3)2": {"spin": "singlet", "reacting_bonds": ["Si–C 1.86 Å, order 1.13"], "charges_e": ["Si +0.37"], "dipole_D": 2.2, "symmetry_number": 1}, "BH3": {"spin": "singlet", "reacting_bonds": ["B–H 1.20 Å, order 0.98"], "charges_e": ["B +0.18"], "dipole_D": 0.0, "symmetry_number": 6}, "SiH2ClCH3": {"spin": "singlet", "reacting_bonds": ["Si–H 1.48 Å, order 0.95"], "charges_e": ["Si +0.35"], "dipole_D": 1.95, "symmetry_number": 1}, "BH2CH3": {"spin": "singlet", "reacting_bonds": ["B–C 1.56 Å, order 1.16"], "charges_e": ["B +0.18"], "dipole_D": 0.71, "symmetry_number": 1}}, "reaction_enthalpy_at_298_K_kJ_mol": {"ωB97M-V": -3.2, "PW6B95-D3(BJ)": -6.2, "PBE0-D3(BJ)": -6.1, "r²SCAN-D4": -6.0, "CCSD(T)": -1.3, "range": "4.9 kJ/mol, of values near zero", "signs": "too near zero to tell"}, "of_which_zero_point_kJ_mol": 2.2, "reaction_entropy_at_298_K_J_mol_K": 22.5, "ωB97M-V_reaction_free_energy_at_1_bar_kJ_mol": {"100 °C": -11.5, "200 °C": -13.6, "300 °C": -15.7, "400 °C": -17.6}, "paths": [{"whole_spin": "singlet", "tries": 128, "path": "The lowest found. A lower one may exist.", "stages": [{"saddle_between": "the reactants' complex and the products' complex, by descents in DFT", "imaginary_mode_cm-1": "217i", "enthalpy_over_the_free_reactants_at_298_K_kJ_mol": {"ωB97M-V": 51.2, "PW6B95-D3(BJ)": 38.2, "PBE0-D3(BJ)": 29.1, "r²SCAN-D4": 34.2, "CCSD(T)": 59.8, "range": "30.7 kJ/mol, 72% of their mean size", "signs": "agree"}, "of_which_zero_point_kJ_mol": 19.7, "entropy_at_298_K_J_mol_K": -161.5, "parting": ["Si–C 2.29 Å, order 0.38", "B–H 1.25 Å, order 0.49"], "forming": ["Si–H 1.67 Å, order 0.44", "B–C 1.70 Å, order 0.80"], "other_bonds_between_the_two": ["Si–B 2.18 Å, order 0.37"], "charge_on_the_first_reactants_atoms_e": 0.19, "structure_Å": "C 0.00 0.00 0.00; H -0.22 0.89 0.60; H 0.98 -0.39 0.31; H -0.77 -0.75 0.21; Si 0.00 0.42 -1.80; H 0.32 -0.68 -2.75; C 0.06 2.69 -2.02; H -0.67 2.66 -1.20; H -0.46 2.69 -2.98; H 0.54 3.68 -1.92; Cl -2.02 0.60 -2.32; B 1.57 1.92 -1.90; H 2.05 2.18 -0.82; H 1.65 0.67 -1.94; H 2.20 2.20 -2.89"}], "lowest_complexes_found": [{"what": "the reactants' complex", "enthalpy_over_the_free_reactants_at_298_K_kJ_mol": {"ωB97M-V": -60.2, "PW6B95-D3(BJ)": -70.7, "PBE0-D3(BJ)": -81.1, "r²SCAN-D4": -78.3, "range": "20.9 kJ/mol, 29% of their mean size", "signs": "agree"}, "entropy_at_298_K_J_mol_K": -145.7, "parting": ["Si–C 1.85 Å, order 1.18", "B–H 1.23 Å, order 0.65"], "forming": ["Si–H 1.90 Å, order 0.28", "B–C 3.18 Å, order 0.00"], "other_bonds_between_the_two": ["Si–B 2.16 Å, order 0.36", "H–B 1.28 Å, order 0.45"], "charge_on_the_first_reactants_atoms_e": 0.19}]}], "rates": {"°C": [100, 200, 300, 400], "log10_rate_constant_cm3_per_molecule_and_s": {"ωB97M-V": [-22.0, -20.4, -19.3, -18.5], "PW6B95-D3(BJ)": [-20.2, -18.9, -18.1, -17.5], "PBE0-D3(BJ)": [-18.9, -17.9, -17.2, -16.8], "r²SCAN-D4": [-19.6, -18.5, -17.7, -17.2], "CCSD(T)": [-23.2, -21.3, -20.0, -19.1], "range": [4.3, 3.4, 2.8, 2.3]}, "ωB97M-V_log10_chance_per_collision": [-12.8, -11.2, -10.2, -9.4], "ωB97M-V_limited_at_300_°C_by": "a saddle", "ωB97M-V_tunnelling_factor_at_the_highest_saddle": [1.0, 1.0, 1.0, 1.0]}, "run_times": ["search over shapes, conformers and spins, with the learned potential OrbMol-v2, 4 runs (4 to 11 atoms): 12 to 18 s each on 4 vCPUs (AMD EPYC, Intel Xeon).", "ωB97X-D3(BJ) relaxations and vibrations, and single points in four functionals, in PySCF, 4 runs (4 to 11 atoms): 14 to 248 s each on 4 vCPUs (AMD EPYC, Intel Xeon).", "search for a reaction's path, with the learned potential OrbMol-v2, 2 runs (15 atoms): 355 to 398 s each on 16 vCPUs (AMD EPYC).", "ωB97X-D3(BJ) saddle search and vibrations, and single points in four functionals, in PySCF (15 atoms): 1,851 s on 8 vCPUs (AMD EPYC).", "ωB97X-D3(BJ) relaxation of a complex, its vibrations, and single points in four functionals, in PySCF (15 atoms): 921 s on 8 vCPUs (AMD EPYC).", "CCSD(T) in a triple-zeta basis, and MP2 in that and a quadruple-zeta one, in PySCF (15 atoms): 783 s on 16 vCPUs (AMD EPYC).", "CCSD(T) in a triple-zeta basis, and MP2 in that and a quadruple-zeta one, in PySCF (11 atoms): 328 s on 8 vCPUs (AMD EPYC).", "CCSD(T) in a triple-zeta basis, and MP2 in that and a quadruple-zeta one, in PySCF, 3 runs (4 to 8 atoms): 5 to 145 s each on 4 vCPUs (AMD EPYC)."]}